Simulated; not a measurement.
{"reaction": "Rh(Me-amd)(CO)2 + HF → RhH(Me-amd)F(CO)2", "what": "Oxidative addition in the gas: the metal inserts into the F–H bond of HF.", "abbreviations": {"Me-amd": "N,N'-dimethylacetamidinate, C4H9N2"}, "about": "One reaction of two uncharged molecules in the gas. The first is a precursor for atomic layer or chemical vapour deposition, a fragment of one or the product of its earlier exchanges, and the other a co-reactant, etchant, by-product or radical that it may meet. Such reactions run where doses overlap, and are only analogues of those on a surface. The reaction was listed by rule, so the same pair may react faster in another way, and its molecules may never have been made. Each is taken as a monomer, though some, such as BH3 and many of Al's, dimerise. Formulas show which atoms are joined, and no multiple bonds.", "method": {"program": "PySCF 2.15.1, in Gaussian basis sets with density fitting. Elements beyond Kr have scalar-relativistic core potentials, and lighter ones no relativity.", "search": "The learned potential OrbMol-v2 searched each molecule's shapes, conformers and spins. It sought the path from random guesses with the bonds half made, and by drawing the free molecules together, and followed each saddle down on both sides. Isomers of one complex are taken to interconvert freely.", "structures": "The lowest few forms of each molecule and the lowest path's saddles were relaxed in ωB97X-D3(BJ), in def2-TZVP with def2-SVP on C and H. So were that path's intermediates, and the reactants' complex and the deepest one where the potential binds them by over 34 kJ/mol, in one whole spin. That functional also gave the harmonic vibrations (by finite differences), the dipoles, the Mayer bond orders and the Hirshfeld charges, whose free atoms are spherical, spin-restricted Hartree–Fock ones.", "energies": "Single points on those structures in def2-TZVPD, with no counterpoise correction. ωB97M-V is the main method, and each molecule has the spin that is lowest in it. Open shells are unrestricted, and so is a singlet saddle, pair's complex or molecule with a partly filled d shell, where ωB97X-D3(BJ) finds that lower. Those states were tested for stability only in that functional, from which the others start. The d⁰ molecules of Cr, Ru and Os were tested too, unless a doubt says otherwise, but are taken as open shells only where all four functionals prefer that by 8 kJ/mol or more, since exact exchange favours it. Other singlet molecules are restricted and untested. r²SCAN has no exact exchange, and usually puts barriers too low. Spin–orbit coupling is left out, but for the levels of free O, OH and halogen atoms, which are from separate first-order PBE0 runs in our DFT code.", "thermal_terms": "Ideal gases at 1 bar, of rigid rotors with unscaled harmonic vibrations, each in one conformer. The entropy of modes under about 100 cm⁻¹ is damped by Grimme's formula. All the methods share these terms.", "rates": "Transition-state theory from the free reactants over each saddle, with Eckart's tunnelling. That is in series with their meeting, as hard spheres 5 Å across, and with the products' parting, by detailed balance with such a meeting (or for a single product, with its falling apart at kT/h). They're forward rates, in the limit of high pressure, with any complex in a steady state. An error of 10 kJ/mol changes one eightfold at 300 °C. The shared entropies' error can be tenfold too, and isn't in the spread."}, "known_errors": ["Against measurements on small molecules, ωB97M-V missed three of our five marks. Its reaction enthalpies are off by 7 kJ/mol on average (8%) in 27 cases with no transition metal, which passed, and by 20 (24%) in 14 with one, which missed. Its 16 rates of abstraction are off threefold on average, which passed. Its 12 other rates are off twentyfold, and their changes between like cases by 106%, which missed. The worst are its only two of transition metals: Ti(NMe2)4 with NH3 is ten million times too slow, for no known reason, and Fe(CO)4 with H2, which changes spin, 20,000 times too fast. Its 20 activation energies are off by 7 kJ/mol (42%), which missed. In that order CCSD(T), which lacks that Ti case, is off by 6%, 16%, elevenfold, eightfold and 21%. Four more cases have no calculated rate. Nearly all the rates are of silanes and germanes, and none is of Mo, W, Ru, Rh or Ir, nor of an exchange between centres, a silylation, an addition to an oxo or a transfer of O.", "In 47 random cases with a rate, most of them small, a separate search from other random starts gave one over ten times higher in 1 (2%), by 300,000 times, and over ten times lower in 2.", "DFT refines only the potential's lowest saddle for a stage, unless that fails. "], "molecules": {"Rh(Me-amd)(CO)2": {"spin": "singlet", "charges_e": ["Rh +0.22"], "dipole_D": 3.68, "symmetry_number": 1}, "HF": {"spin": "singlet", "reacting_bonds": ["F–H 0.93 Å, order 0.97"], "charges_e": ["F -0.22"], "dipole_D": 1.9, "symmetry_number": 1}, "RhH(Me-amd)F(CO)2": {"spin": "singlet", "reacting_bonds": ["Rh–F 1.97 Å, order 0.68", "Rh–H 1.55 Å, order 0.87"], "charges_e": ["Rh +0.42"], "dipole_D": 2.74, "symmetry_number": 1}}, "the_parted_bond_in_the_product": "F–H 2.51 Å, order 0.00", "reaction_enthalpy_at_298_K_kJ_mol": {"ωB97M-V": 53.0, "PW6B95-D3(BJ)": 63.5, "PBE0-D3(BJ)": 63.0, "r²SCAN-D4": 28.8, "range": "34.7 kJ/mol, 67% of their mean size", "signs": "agree"}, "of_which_zero_point_kJ_mol": 5.6, "reaction_entropy_at_298_K_J_mol_K": -145.7, "ωB97M-V_reaction_free_energy_at_1_bar_kJ_mol": {"100 °C": 107.3, "200 °C": 121.8, "300 °C": 136.2, "400 °C": 150.5}, "paths": [{"whole_spin": "singlet", "tries": 160, "path": "The lowest found. A lower one may exist.", "stages": [{"imaginary_mode_cm-1": "981i", "enthalpy_over_the_free_reactants_at_298_K_kJ_mol": {"ωB97M-V": 160.6, "PW6B95-D3(BJ)": 165.9, "PBE0-D3(BJ)": 161.2, "r²SCAN-D4": 123.8, "range": "42.1 kJ/mol, 28% of their mean size", "signs": "agree"}, "of_which_zero_point_kJ_mol": -1.2, "entropy_at_298_K_J_mol_K": -142.0, "parting": ["F–H 1.51 Å, order 0.22"], "forming": ["Rh–F 2.20 Å, order 0.43", "Rh–H 1.54 Å, order 0.69"], "charge_on_the_first_reactants_atoms_e": 0.34, "structure_Å": "Rh 0.00 0.00 0.00; C 2.12 -0.17 2.25; H 2.81 -0.76 1.63; H 2.72 0.44 2.94; H 1.49 -0.86 2.83; N 1.33 0.69 1.37; C 0.43 1.56 1.87; C 0.40 1.96 3.31; H 1.41 2.07 3.72; H -0.12 1.16 3.88; H -0.15 2.90 3.46; N -0.45 1.90 0.95; C -1.64 2.65 1.28; H -2.31 2.09 1.96; H -1.40 3.62 1.76; H -2.20 2.87 0.36; C -1.47 -0.44 -1.18; O -2.34 -0.72 -1.84; C 1.31 -0.37 -1.25; O 2.15 -0.58 -1.99; F -1.00 -0.98 1.70; H -0.10 -1.43 0.57"}], "lowest_complexes_found": [{"what": "the reactants' complex", "enthalpy_over_the_free_reactants_at_298_K_kJ_mol": {"ωB97M-V": -40.3, "PW6B95-D3(BJ)": -36.4, "PBE0-D3(BJ)": -41.2, "r²SCAN-D4": -41.2, "range": "4.8 kJ/mol, 12% of their mean size", "signs": "agree"}, "entropy_at_298_K_J_mol_K": -125.7, "parting": ["F–H 0.96 Å, order 0.90"], "forming": ["Rh–F 3.56 Å, order 0.03", "Rh–H 2.79 Å, order 0.00"], "charge_on_the_first_reactants_atoms_e": 0.16}]}], "rates": {"°C": [100, 200, 300, 400], "log10_rate_constant_cm3_per_molecule_and_s": {"ωB97M-V": [-36.0, -31.2, -28.0, -25.7], "PW6B95-D3(BJ)": [-36.7, -31.8, -28.5, -26.1], "PBE0-D3(BJ)": [-36.1, -31.3, -28.0, -25.8], "r²SCAN-D4": [-30.9, -27.1, -24.6, -22.9], "range": [5.8, 4.7, 3.9, 3.2]}, "ωB97M-V_log10_chance_per_collision": [-26.7, -21.9, -18.8, -16.6], "ωB97M-V_limited_at_300_°C_by": "a saddle", "ωB97M-V_tunnelling_factor_at_the_highest_saddle": [2.0, 1.5, 1.3, 1.2]}, "doubts": ["A single product has to lose its energy in collisions, so at a reactor's low pressure the rate can be far lower, or the product may fall apart in another way.", "Some of these results are doubtful; see the notes after them."], "notes_on_the_results": {"doubts": ["In ωB97X-D3(BJ) RhH(Me-amd)F(CO)2 has a singlet form at least 81 kJ/mol lower, in which a new N–C bond has formed, so it may not last."]}, "run_times": ["search over shapes, conformers and spins, with the learned potential OrbMol-v2, 3 runs (2 to 22 atoms): 12 to 158 s each on 4 vCPUs (AMD EPYC).", "ωB97X-D3(BJ) relaxations and vibrations, and single points in four functionals, in PySCF, 2 runs (20 to 22 atoms): 1,319 to 3,039 s each on 16 vCPUs (AMD EPYC).", "ωB97X-D3(BJ) relaxations and vibrations, and single points in four functionals, in PySCF (2 atoms): 10 s on 4 vCPUs (AMD EPYC).", "search for a reaction's path, with the learned potential OrbMol-v2, 2 runs (22 atoms): 833 to 837 s each on 16 vCPUs (AMD EPYC).", "ωB97X-D3(BJ) saddle search and vibrations, and single points in four functionals, in PySCF (22 atoms): 1,840 s on 16 vCPUs (AMD EPYC).", "ωB97X-D3(BJ) relaxation of a complex, its vibrations, and single points in four functionals, in PySCF (22 atoms): 2,350 s on 16 vCPUs (AMD EPYC)."]}